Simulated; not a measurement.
{"property": "migration barrier, by several methods", "host": "AlAs", "host_structure": "zinc-blende", "defect": "interstitial H", "charge": -1, "unpaired_electrons": 0, "definition": "The highest point of the lowest path that was found on which the guest can travel without end in at least one direction, counted from the defect's lowest form (a form is a relaxed local minimum), at a fixed charge and spin. As for diffusion in equilibrium, the path needn't pass through that form, though a guest that starts there has to get out of it first. The guest may take a host atom's site while that atom stays beside it (within 3.3 Å for the lowest form, unless the path has a lower one, and about 4.7 Å on the way, or 0.3 Å more in the larger cell). It leaves out the energy to form the defect, and any trapping at others. That path is r²SCAN's, for travel in all three dimensions. A rough first look in r²SCAN tried the charges +1 and −1. This one was taken as the lowest of those over part of the gap. It needn't be the stable one at a given Fermi level.", "in_every_method": "The structures are r²SCAN's, in fixed supercells on the host's r²SCAN lattice, and the other methods' values are at those. A method shares the doubts of those that it builds on. There is no zero-point, thermal or spin–orbit term, and the two functionals have no added dispersion term. The values are for supercells with no spin polarisation, and a state with opposite moments on two parts of the defect can be lower. A charged cell has a uniform background, and no correction, which would nearly cancel in a barrier.", "check_against_measurements": "The measured barriers were of guests and vacancies, mostly in silicon, all under 2.1 eV, and none of a halogen. RPA+ and CCSD(T) came no nearer than r²SCAN. The search can miss a lower form or path, which no later method would mend, and a measured barrier can include trapping or be along a harder direction.", "methods": [{"method": "r²SCAN", "program": "dft", "how": "Plane-wave PAW DFT, on the host's r²SCAN lattice, with the supercell fixed and all atoms free. Forms were relaxed from many starts and joined by climbing-image elastic bands, in r²SCAN at 420 eV, in 64 sites with 2×2×2 k-points. The search then went on from its low forms and hops in 216 sites with one mean-value k-point. In all it took 39 relaxations and 41 bands in r²SCAN. r²SCAN's barrier is from single points on the deciding structures, at 520 eV with 2×2×2 k-points. Those runs were made earlier, and aren't among the times below.", "known_error": "It missed 20 measured barriers in covalent semiconductors by 0.11 eV on average (at worst 0.75 too low).", "barrier_eV": 1.33}, {"method": "HSE06", "program": "dft", "how": "r²SCAN's value, plus the change from r²SCAN to HSE06 in self-consistent single points, in 64 sites at 520 eV with 2×2×2 k-points.", "known_error": "It missed 20 measured barriers in covalent semiconductors by 0.14 eV on average (at worst 0.76 too low).", "barrier_eV": 1.3}, {"method": "RPA+ on r²SCAN's orbitals", "program": "dft", "how": "r²SCAN's value, plus the change from r²SCAN to exact exchange with random-phase correlation and a local short-range correction, evaluated once on r²SCAN's orbitals. That is for the whole cell of 64 sites at 500 eV, without the cores' correlation, at the one k-point (½, ½, 0).", "known_error": "It missed 19 measured barriers in covalent semiconductors by 0.11 eV on average (at worst 0.78 too low). Another k-point moved its change by up to 0.24 eV in a test with a small gap, and by 0.03 or less in four others.", "barrier_eV": 1.31, "each_run_with_its_scf": ["13.6 minutes on 32 vCPUs, with 19 GiB", "15.1 minutes on 32 vCPUs, with 19 GiB"]}, {"method": "RPA+ on HSE06's orbitals", "program": "dft", "how": "HSE06's value, plus the change from HSE06 to exact exchange with random-phase correlation and a local short-range correction, evaluated once on HSE06's orbitals. That is for the whole cell of 64 sites at 500 eV, without the cores' correlation, at the one k-point (½, ½, 0).", "known_error": "It missed 20 measured barriers in covalent semiconductors by 0.11 eV on average (at worst 0.77 too low). Other k-points moved its change by up to 0.05 eV in five hops in Si and Ge.", "barrier_eV": 1.31, "each_run_with_its_scf": ["17.9 minutes on 32 vCPUs, with 25 GiB", "20.9 minutes on 32 vCPUs, with 25 GiB"]}, {"method": "CCSD(T) embedded in RPA+", "program": "dft", "how": "The value in RPA+ on HSE06's orbitals, plus the change when coupled cluster with singles, doubles and perturbative triples replaces it for 38 electrons on and around 1 H, 4 Al and 2 As, in the same cell and at the same k-point. It keeps about 8 to 11 virtual natural orbitals for each occupied one, with an MP2 correction for more. The rest of the crystal stays in RPA+.", "known_error": "It missed 20 measured barriers in covalent semiconductors by 0.11 eV on average (at worst 0.73 too low). A larger region or more virtual orbitals moved it by up to 0.03 eV in five simple closed-shell hops.", "doubts": ["Some of these results are doubtful; see the notes after them."], "barrier_eV": 1.29, "each_run_with_its_scf_and_rpa": ["37.7 minutes on 32 vCPUs, with 36 GiB", "37.2 minutes on 32 vCPUs, with 36 GiB"], "notes_on_the_results": {"doubts": ["The region's orbitals weren't clearly set apart from the rest in both structures, so the two regions may not be alike."]}}], "warnings_in_those_runs": {"correlation_precision": "With these settings, the correlated method runs partly below double precision."}, "structures": {"about": "r²SCAN's places in the smaller cell, in Å, of the atoms near the change, at the minimum and then at the saddle, where like atoms are paired by nearness. The saddle needn't lie beside the minimum, so the arrows needn't show a single hop, and an atom's periodic image may be nearer to the guest than the place that is shown. A star marks CCSD(T)'s region.", "unit_cell_ang": [[5.678, 0.0, 0.0], [0.0, 5.678, 0.0], [0.0, 0.0, 5.678]], "supercell_ang": [[0.0, -11.356, 0.0], [-11.356, 0.0, 0.0], [0.0, 0.0, -11.356]], "atoms": ["H* 0.00 0.00 0.00 → 1.41 1.13 0.70", "Al* 1.14 0.92 -1.14 → 1.42 1.12 -0.98", "Al* -1.14 0.93 1.14 → -1.40 1.20 1.37", "As* 0.00 2.76 0.00 → -0.21 2.75 -0.11", "As* 2.89 -0.32 0.04 → 3.05 -0.51 -0.11", "Al* 1.43 -1.72 1.43 → 1.50 -1.71 1.37", "Al* -1.43 -1.72 -1.43 → -1.41 -1.71 -1.42", "As 0.04 -0.32 2.89 → 0.02 -0.28 2.76", "As 2.84 2.55 2.84 → 2.82 2.51 2.76", "Al 1.45 4.04 1.45 → 1.34 3.94 1.37", "As -2.89 -0.32 -0.04 → -2.83 -0.29 0.00", "As -0.04 -0.32 -2.89 → 0.07 -0.23 -2.70", "Al 4.28 1.13 1.43 → 4.24 1.04 1.37", "As 0.00 -3.13 0.00 → 0.01 -3.13 0.00"]}, "run_times": ["r²SCAN single point, in the DFT code, 2 runs (65 atoms): 24 s each on 16 vCPUs (AMD EPYC).", "HSE06 single point, in the DFT code, 2 runs (65 atoms): 138 to 139 s each on 16 vCPUs (AMD EPYC).", "RPA+ single point on r²SCAN's orbitals, in the DFT code, 2 runs (65 atoms): 815 to 906 s each on 32 vCPUs (AMD EPYC).", "RPA+ single point on HSE06's orbitals, in the DFT code, 2 runs (65 atoms): 1,078 to 1,253 s each on 32 vCPUs (AMD EPYC).", "CCSD(T) within RPA+ single point on HSE06's orbitals, in the DFT code, 2 runs (65 atoms): 2,236 to 2,264 s each on 32 vCPUs (AMD EPYC)."]}